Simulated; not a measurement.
{"formula": "Ba3Sr2Ti5O15", "space_group": "C2/m", "property": "relaxed structure and ground state", "method": {"name": "PBEsol", "program": "VASP 6.6.1", "in_general": "The crystal is relaxed with density functional theory in VASP, a plane-wave PAW code, using PBEsol, a GGA functional, with spin. DFT starts from a learned potential's guess (PET-MAD or PET-OMat) where that lies near the starting structure, and from the starting structure too where the guess goes far. A few collinear magnetic orders are tried wherever a moment survives, and the relaxation keeps the starting symmetry unless such an order lowers it. All this is at 0 K, for perfectly ordered crystals, without zero-point energy, spin–orbit coupling, a Hubbard U or long-range dispersion forces. VASP gives the energies, forces and stresses, and our own optimiser moves the atoms and the cell, with the stress corrected for the finite cutoff.", "caveats": ["The real crystal has Ba and Sr at random. This is an ordered model of it, in a supercell of five formula units, which isn't cubic."]}, "structure": {"cell": {"a": 16.705, "b": 5.573, "c": 6.826, "beta": 105.8}, "sites": [["Ba", "2a", 0, 0, 0], ["Ba", "4i", 0.4001, 0, 0.6013], ["Sr", "4i", 0.1998, 0, 0.8008], ["Ti", "2c", 0, 0, 0.5], ["Ti", "4i", 0.201, 0, 0.2999], ["Ti", "4i", 0.3981, 0, 0.0996], ["O", "2b", 0, 0.5, 0], ["O", "4f", 0.25, 0.25, 0.5], ["O", "4i", 0.1005, 0, 0.3995], ["O", "4i", 0.2994, 0, 0.1989], ["O", "8j", 0.0521, 0.2477, 0.7003], ["O", "8j", 0.1531, 0.2503, 0.0974]], "relaxed_in": "PBEsol", "starting_structure": "a guess, made by putting Sr on some of the Ba sites of a supercell of BaTiO3", "before_relaxation": {"space_group": "C2/m", "cell": {"a": 16.793, "b": 5.598, "c": 6.856, "beta": 105.79}, "sites": [["Ba", "2a", 0, 0, 0], ["Ba", "4i", 0.4, 0, 0.6], ["Sr", "4i", 0.2, 0, 0.8], ["Ti", "2c", 0, 0, 0.5], ["Ti", "4i", 0.2, 0, 0.3], ["Ti", "4i", 0.4, 0, 0.1], ["O", "2b", 0, 0.5, 0], ["O", "4f", 0.25, 0.25, 0.5], ["O", "4i", 0.1, 0, 0.4], ["O", "4i", 0.3, 0, 0.2], ["O", "8j", 0.05, 0.25, 0.7], ["O", "8j", 0.15, 0.25, 0.1]]}}, "values": {"volume_Å3_per_atom": 12.23, "density_g_per_cm3": 5.79, "formation_energy_eV_per_atom": -3.237, "band_gap_eV": 1.81, "least_direct_gap_eV": 1.93, "magnetic_order": "none"}, "notes_on_the_results": {"notes": ["Relaxed Ba₃Sr₂Ti₅O₁₅: space group C2/m, 25 atoms in the primitive cell, 12.23 Å³ per atom, 5.79 g/cm³", "Neighbours: Ba1 and Ba2 have 12 O at 2.78 to 2.83 Å [BaO₁₂ cuboctahedron]. Sr has 12 O at 2.74 to 2.79 Å [SrO₁₂ cuboctahedron]. Ti1, Ti2 and Ti3 have 6 O at 1.95 to 2.00 Å [TiO₆ octahedron]. O1 has 2 Ti at 2.00 Å (180° apart) and 4 Ba (2 at 2.78 and 2 at 2.79 Å). O2 and O6 have 2 Ti at 1.96 to 1.97 Å (178 to 180° apart), 2 Ba at 2.79 to 2.83 Å and 2 Sr at 2.74 to 2.79 Å. O3 and O5 have 2 Ti at 1.97 to 1.98 Å (179 to 180° apart), 3 Ba at 2.78 to 2.82 Å and 1 Sr at 2.75 to 2.79 Å. O4 has 2 Ti at 1.95 Å (180° apart), 3 Sr (1 at 2.77 and 2 at 2.79 Å) and 1 Ba at 2.80 Å. The shortest Sr–Ti distance is 3.38 Å, Ba–Ti 3.40 Å, Ti–Ti 3.89 Å, Ba–Sr 3.93 Å, Ba–Ba 3.94 Å and Sr–Sr 3.94 Å.", "Formation energy: −3.237 eV per atom, from bcc Ba (space group Im-3m), fcc Sr (space group Fm-3m), ω-Ti (space group P6/mmm; PBEsol puts this form 14 meV per atom lower than hcp Ti) and O₂ molecules.", "Magnetism: no moments survive from a start with parallel spins.", "Band gap (PBEsol): 1.81 eV, indirect, from the zone-boundary point k = (1, 0, −0.5) to Γ. The least direct gap is 1.93 eV, at a point near k = (0.1, 0.06, 0.11). Here k is in the reciprocal axes of the conventional cell."]}, "run_times": {"this_calculation": ["The learned potential PET-MAD, first guess at the structure, which DFT may not use (25 atoms): 16 s on 4 vCPUs (AMD EPYC).", "VASP, PBEsol single point, 2 runs (25 atoms): 62 s (16 k-points, spin-polarised, light settings) and 3.8 min (72 k-points) on 32 vCPUs.", "The learned potential PET-OMat, finite-difference Hessian to precondition DFT's relaxation (25 atoms): 10 s on 4 vCPUs (AMD EPYC).", "VASP, PBEsol relaxation (25 atoms, 16 k-points, 3 steps): 1.8 min on 32 vCPUs (AMD EPYC).", "VASP, PBEsol single point with band energies (25 atoms, 36 k-points, bands at 202 k-points): 15 min on 32 vCPUs (AMD EPYC).", "Together these used 12 vCPU-hours."]}}